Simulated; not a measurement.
{"material": "F-43m ZnS(110) on I-42m NiSi₃P₄(102)", "family": "junctions of semiconductors and insulators", "design": {"substrate": "NiSi3P4", "film": "ZnS", "fit": 1}, "method": "One abrupt interface between two stoichiometric slabs in vacuum, at 0 K, with the film strained to the substrate. Indices are on the axes of each space group's standard setting. Each crystal was relaxed beforehand in r²SCAN+rVV10 in VASP. The learned potential PET-MAD ranked its faces and endings, and with D3 chose the arrangement, and but for magnetic metals and some other magnets set the film's thinning and inner displacements and each slab's far face, which DFT holds as they are. r²SCAN+rVV10 in our DFT code (PAW, 480 eV, dipole correction) relaxed up to 6 Å on each side of the interface, and the same atoms of each slab alone, for up to three pairs of endings. The values are those of the pair with the highest work of separation less the cost of its two cuts, which is the potential's less what the bare slabs gain in DFT. Band edges are those of the unstrained bulk crystals in HSE06, plus any spin–orbit shift from r²SCAN in VASP, lined up by the atoms' potentials in each slab's middle, and followed to the interface along any field there.", "check_against_measurements": {"summary": "The valence offsets were compared with published measurements on 103 pairs, whatever face was measured, and the conduction offsets on 40, many of them derived from measured gaps. They were 0.91 and 0.93 eV off (root mean square). Half of the valence offsets were within 0.38 eV, but 19 missed by over 1 eV, and the worst by 3.9 eV. Sorted afterwards, those with a face that is said to be made neutral by a partly filled plane, or with a warning of a field, did no better than predicting no change, and those with a gap of over 6 eV were about 1.2 eV off. The work and the dipole are unchecked. About a fifth of the library was added after this comparison: most of its magnets, ordered alloys and semimetals, every crystal of over 24 atoms, and those with Pr, Nd or a noble gas.", "properties": {"valence offset": {"bar": "missed, with a mean error in a change of 0.92 eV, against a bar of 0.35 and 1.76 for predicting no change", "least_change_taken_as_resolved": "0.95 eV"}, "conduction offset": {"bar": "missed, with a mean error in a change of 0.70 eV, against a bar of 0.35 and 1.42 for predicting no change", "least_change_taken_as_resolved": "0.95 eV"}}}, "known_limit": "Our DFT code often warns that a k-mesh, which is shifted off Γ, lacks the crystal's symmetry. For 107 bulk crystals with that warning, the HSE06 gaps were within 0.1 eV of VASP's. Its effect on the slabs is untested.", "warnings": ["Nothing tests how far the two crystals would react in time, or whether this interface could be grown. Other faces, endings or oxygen contents can give very different values."], "caution": "Some of these results are doubtful; see the notes after them.", "substrate": {"formula": "NiSi3P4", "space_group": "I-42m", "lattice_lengths_A": [5.155, 5.155, 10.338], "face": "(102)", "cells_in_the_ending": 1, "outer_planes_before_relaxing": "NiSi₃P₄, NiSi₃P₄ at 1.9 Å", "on_the_relaxed_bare_face": "each element's outermost atom lies at a depth of 0.0 Å for P, 1.3 Å for Si and 1.3 Å for Ni", "hse06_gap_eV": 0.91, "r2scan_rvv10_gap_without_spin_orbit_coupling_eV": 0.42, "spin_orbit_coupling_included": false, "bare_ionisation_energy_eV": 5.51, "bare_electron_affinity_eV": 4.6}, "film": {"formula": "ZnS", "space_group": "F-43m", "lattice_lengths_A": [5.37, 5.37, 5.37], "face": "(110)", "cells_in_the_ending": 1, "outer_planes_before_relaxing": "ZnS, ZnS at 1.9 Å", "on_the_relaxed_bare_face": "each element's outermost atom lies at a depth of 0.0 Å for S and 0.6 Å for Zn", "note": "The lattice lengths are the unstrained crystal's, and the bare levels the strained film's.", "hse06_gap_eV": 3.4, "r2scan_rvv10_gap_without_spin_orbit_coupling_eV": 2.7, "spin_orbit_coupling_included": true, "bare_ionisation_energy_eV": 6.78, "bare_electron_affinity_eV": 3.37}, "fit": "4 cells of ZnS(110) on 1 of NiSi₃P₄(102), with [001] along [010], in 75.3 Å² and 184 atoms; the film is strained by −3.9% and −4.0% in the plane and +3.4% along its normal", "values": {"valence_offset_eV": -2.06, "conduction_offset_eV": 0.43, "work_of_separation_J_per_m2": 1.38, "shortest_distance_across_A": 2.22, "interface_dipole_eV": -0.8, "alignment": "straddling (type I), with the lower conduction edge in NiSi₃P₄ and the higher valence edge in NiSi₃P₄"}, "standard_errors": {}, "definitions": {"valence_offset_eV": "The film's valence edge less the substrate's.", "conduction_offset_eV": "The film's conduction edge less the substrate's.", "work_of_separation_J_per_m2": "The energy to part the interface into two relaxed slabs, with the film still strained.", "shortest_distance_across_A": "The shortest distance between an atom of the substrate and one of the film.", "interface_dipole_eV": "How far joining raises the film's levels against the substrate's, from where a common vacuum level puts them."}, "search": ["the learned potential PET-MAD, with D3's dispersion, relaxed 32 placings, and has a work of separation of 1.32 J/m² for this one", "NiSi₃P₄ ends, before relaxing and in one cell of its face, in NiSi₃P₄, NiSi₃P₄ at 1.9 Å", "ZnS ends, before relaxing and in one cell of its face, in ZnS, ZnS at 1.9 Å"], "other_endings": [], "bonding": "shortest distance across 2.22 Å (S–Si, the film's atom first); contacts within 1.17 times their covalent radii and 0.7 Å of both atoms' shortest: S–Si 4.0 per nm² at 2.22–2.23 Å, S–Ni 1.3 per nm² at 2.25 Å, Zn–P 5.3 per nm² at 2.28–2.32 Å", "structure": {"cell_A": [[5.155, 0.0, 0.0], [0.0, 14.6, 0.0], [0.0, 0.0, 56.0]], "symbols": "P P Ni Si Si Si P P P P Ni Si Si Si P P P P Ni Si Si Si P P P P Ni Si Si Si P P P P Ni Si Si Si P P P P Ni Si Si Si P P P P Ni Si Si Si P P P P Ni Si Si Si P P P P Ni Si Si Si P P P P Ni Si Si Si P P P P Ni Si Si Si P P P P Ni Si Si Si P P P P Ni Si Si Si P P Zn S Zn S Zn S Zn S Zn S Zn S Zn S Zn S Zn S Zn S Zn S Zn S Zn S Zn S Zn S Zn S Zn S Zn S Zn S Zn S Zn S Zn S Zn S Zn S Zn S Zn S Zn S Zn S Zn S Zn S Zn S Zn S Zn S Zn S Zn S Zn S Zn S Zn S Zn S Zn S", "substrate_atoms": 104, "positions_from_the_learned_potential_A": [[1.27, 12.86, 7.61], [1.35, 5.44, 7.44], [0.56, 7.34, 8.16], [0.57, 0.31, 8.24], [0.4, 11.06, 8.71], [0.59, 3.49, 8.16], [1.14, 9.34, 7.52], [1.19, 1.85, 6.85], [3.93, 7.31, 9.31], [3.77, 0.26, 9.37], [2.15, 1.86, 9.16], [2.4, 9.0, 9.29], [2.52, 5.51, 9.28], [2.58, 12.91, 9.4], [3.75, 3.54, 9.34], [3.58, 10.94, 9.62], [1.27, 1.91, 11.17], [1.24, 9.18, 11.23], [0.06, 11.02, 11.08], [5.08, 3.7, 11.17], [5.07, 0.11, 11.22], [0.01, 7.29, 11.21], [1.22, 12.85, 11.24], [1.34, 5.46, 11.28], [3.91, 11.01, 12.96], [3.82, 3.77, 13.02], [2.58, 5.52, 13.04], [2.58, 12.82, 13.04], [2.58, 9.17, 13.04], [2.58, 1.87, 13.04], [3.82, 7.27, 13.05], [3.91, 0.03, 13.11], [1.33, 5.53, 14.79], [1.25, 12.89, 14.85], [0.0, 0.04, 14.86], [5.15, 7.34, 14.86], [5.15, 3.69, 14.86], [5.15, 10.99, 14.86], [1.25, 1.79, 14.88], [1.33, 9.15, 14.94], [3.91, 0.05, 16.61], [3.82, 7.41, 16.67], [2.58, 9.16, 16.69], [2.58, 1.86, 16.69], [2.58, 12.81, 16.69], [2.58, 5.51, 16.69], [3.82, 10.91, 16.7], [3.91, 3.67, 16.76], [1.33, 9.17, 18.44], [1.25, 1.93, 18.5], [0.0, 3.68, 18.51], [0.0, 10.98, 18.51], [0.0, 7.33, 18.51], [0.0, 0.03, 18.51], [1.25, 5.43, 18.53], [1.33, 12.79, 18.59], [3.91, 3.69, 20.26], [3.82, 11.05, 20.32], [2.58, 12.8, 20.34], [2.58, 5.5, 20.34], [2.58, 1.85, 20.34], [2.58, 9.15, 20.34], [3.82, 14.55, 20.35], [3.91, 7.31, 20.41], [1.33, 12.81, 22.09], [1.25, 5.57, 22.15], [0.0, 7.32, 22.16], [5.15, 0.02, 22.16], [5.15, 10.97, 22.16], [0.0, 3.67, 22.16], [1.25, 9.07, 22.18], [1.33, 1.83, 22.24], [3.91, 7.33, 23.91], [3.82, 0.09, 23.97], [2.58, 1.84, 23.99], [2.58, 9.14, 23.99], [2.58, 5.49, 23.99], [2.58, 12.79, 23.99], [3.82, 3.59, 24.0], [3.91, 10.95, 24.06], [1.33, 1.85, 25.71], [1.24, 9.21, 25.79], [0.0, 10.94, 25.81], [5.14, 3.65, 25.83], [5.15, 0.02, 25.81], [0.02, 7.3, 25.79], [1.23, 12.71, 25.8], [1.33, 5.46, 25.86], [3.9, 10.99, 27.53], [3.79, 3.73, 27.63], [2.6, 5.5, 27.58], [2.53, 12.8, 27.62], [2.64, 9.13, 27.56], [2.54, 1.82, 27.63], [3.83, 7.22, 27.62], [3.89, 14.6, 27.7], [1.34, 5.46, 29.33], [1.24, 12.85, 29.43], [0.01, 0.01, 29.37], [0.04, 7.23, 29.39], [0.09, 3.62, 29.38], [0.04, 11.01, 29.36], [1.28, 1.75, 29.46], [1.31, 9.1, 29.41], [0.53, 7.29, 48.54], [1.64, 9.11, 49.15], [2.71, 5.46, 47.12], [4.09, 7.28, 46.97], [0.17, 7.28, 45.02], [1.54, 5.46, 45.08], [2.73, 9.1, 43.1], [4.1, 7.28, 43.1], [0.16, 7.28, 41.13], [1.52, 9.1, 41.13], [2.73, 5.45, 39.17], [4.1, 7.28, 39.17], [0.16, 7.28, 37.21], [1.52, 5.45, 37.21], [2.75, 5.45, 35.29], [4.11, 7.28, 35.21], [0.2, 7.28, 33.3], [1.55, 5.46, 33.3], [2.58, 5.43, 31.25], [4.06, 7.29, 31.27], [0.53, 10.94, 48.54], [1.64, 12.76, 49.15], [2.71, 9.11, 47.12], [4.09, 10.93, 46.97], [0.17, 10.93, 45.02], [1.54, 9.11, 45.08], [2.73, 12.75, 43.1], [4.1, 10.93, 43.1], [0.16, 10.93, 41.13], [1.52, 12.75, 41.13], [2.73, 9.1, 39.17], [4.1, 10.93, 39.17], [0.16, 10.93, 37.21], [1.52, 9.1, 37.21], [2.74, 9.11, 35.28], [4.09, 10.93, 35.23], [0.21, 10.96, 33.34], [1.55, 9.11, 33.27], [2.68, 9.17, 31.29], [4.14, 10.95, 31.29], [0.53, 14.59, 48.54], [1.64, 1.81, 49.15], [2.71, 12.76, 47.12], [4.09, 14.58, 46.97], [0.17, 14.58, 45.02], [1.54, 12.76, 45.08], [2.73, 1.8, 43.1], [4.1, 14.58, 43.1], [0.16, 14.58, 41.13], [1.52, 1.8, 41.13], [2.73, 12.75, 39.17], [4.1, 14.58, 39.17], [0.16, 14.58, 37.21], [1.52, 12.75, 37.21], [2.73, 12.78, 35.27], [4.11, 14.58, 35.25], [0.12, 14.59, 33.28], [1.54, 12.77, 33.29], [2.65, 12.85, 31.26], [4.08, 14.59, 31.34], [0.53, 3.64, 48.54], [1.64, 5.46, 49.15], [2.71, 1.81, 47.12], [4.09, 3.63, 46.97], [0.17, 3.63, 45.02], [1.54, 1.81, 45.08], [2.73, 5.45, 43.1], [4.1, 3.63, 43.1], [0.16, 3.63, 41.13], [1.52, 5.45, 41.13], [2.73, 1.8, 39.17], [4.1, 3.63, 39.17], [0.16, 3.63, 37.21], [1.52, 1.8, 37.21], [2.73, 1.8, 35.27], [4.1, 3.63, 35.22], [0.18, 3.62, 33.3], [1.52, 1.81, 33.3], [2.67, 1.75, 31.29], [4.09, 3.64, 31.27]], "relaxed_positions_A": [[1.27, 12.86, 7.61], [1.35, 5.44, 7.44], [0.56, 7.34, 8.16], [0.57, 0.31, 8.24], [0.4, 11.06, 8.71], [0.59, 3.49, 8.16], [1.14, 9.34, 7.52], [1.19, 1.85, 6.85], [3.93, 7.31, 9.31], [3.77, 0.26, 9.37], [2.15, 1.86, 9.16], [2.4, 9.0, 9.29], [2.52, 5.51, 9.28], [2.58, 12.91, 9.4], [3.75, 3.54, 9.34], [3.58, 10.94, 9.62], [1.27, 1.91, 11.17], [1.24, 9.18, 11.23], [0.06, 11.02, 11.08], [5.08, 3.7, 11.17], [5.07, 0.11, 11.22], [0.01, 7.29, 11.21], [1.22, 12.85, 11.24], [1.34, 5.46, 11.28], [3.91, 11.01, 12.96], [3.82, 3.77, 13.02], [2.58, 5.52, 13.04], [2.58, 12.82, 13.04], [2.58, 9.17, 13.04], [2.58, 1.87, 13.04], [3.82, 7.27, 13.05], [3.91, 0.03, 13.11], [1.33, 5.53, 14.79], [1.25, 12.89, 14.85], [0.0, 0.04, 14.86], [5.15, 7.34, 14.86], [5.15, 3.69, 14.86], [5.15, 10.99, 14.86], [1.25, 1.79, 14.88], [1.33, 9.15, 14.94], [3.91, 0.05, 16.61], [3.82, 7.41, 16.67], [2.58, 9.16, 16.69], [2.58, 1.86, 16.69], [2.58, 12.81, 16.69], [2.58, 5.51, 16.69], [3.82, 10.91, 16.7], [3.91, 3.67, 16.76], [1.33, 9.17, 18.44], [1.25, 1.93, 18.5], [0.0, 3.68, 18.51], [0.0, 10.98, 18.51], [0.0, 7.33, 18.51], [0.0, 0.03, 18.51], [1.25, 5.43, 18.53], [1.33, 12.79, 18.59], [3.91, 3.69, 20.26], [3.82, 11.05, 20.32], [2.58, 12.8, 20.34], [2.58, 5.5, 20.34], [2.58, 1.85, 20.34], [2.58, 9.15, 20.34], [3.82, 14.55, 20.35], [3.91, 7.31, 20.41], [1.33, 12.81, 22.09], [1.25, 5.57, 22.15], [0.0, 7.32, 22.16], [5.15, 0.02, 22.16], [5.15, 10.97, 22.16], [0.0, 3.67, 22.16], [1.25, 9.07, 22.18], [1.33, 1.83, 22.24], [3.91, 7.33, 23.91], [3.82, 0.09, 23.97], [2.58, 1.84, 23.99], [2.58, 9.14, 23.99], [2.58, 5.49, 23.99], [2.58, 12.79, 23.99], [3.82, 3.59, 24.0], [3.91, 10.95, 24.06], [1.32, 1.84, 25.73], [1.24, 9.21, 25.8], [0.0, 10.95, 25.82], [5.14, 3.65, 25.83], [5.13, 0.01, 25.83], [0.02, 7.29, 25.8], [1.24, 12.71, 25.82], [1.34, 5.45, 25.88], [3.9, 10.99, 27.55], [3.8, 3.72, 27.66], [2.58, 5.49, 27.62], [2.54, 12.81, 27.65], [2.65, 9.12, 27.58], [2.54, 1.81, 27.65], [3.84, 7.2, 27.65], [3.89, 14.6, 27.74], [1.35, 5.45, 29.38], [1.26, 12.88, 29.47], [0.01, 0.01, 29.43], [0.05, 7.22, 29.43], [0.1, 3.6, 29.41], [0.06, 11.02, 29.38], [1.3, 1.73, 29.5], [1.32, 9.1, 29.44], [0.55, 7.3, 48.59], [1.65, 9.12, 49.2], [2.73, 5.47, 47.16], [4.1, 7.3, 47.02], [0.19, 7.3, 45.07], [1.56, 5.47, 45.13], [2.75, 9.12, 43.14], [4.11, 7.29, 43.14], [0.17, 7.29, 41.18], [1.54, 9.12, 41.18], [2.75, 5.47, 39.22], [4.11, 7.29, 39.22], [0.17, 7.29, 37.26], [1.54, 5.47, 37.26], [2.76, 5.46, 35.31], [4.12, 7.29, 35.27], [0.2, 7.28, 33.32], [1.56, 5.46, 33.34], [2.61, 5.42, 31.29], [4.06, 7.3, 31.33], [0.55, 10.95, 48.59], [1.65, 12.77, 49.2], [2.73, 9.12, 47.16], [4.1, 10.95, 47.02], [0.19, 10.95, 45.07], [1.56, 9.12, 45.13], [2.75, 12.77, 43.14], [4.11, 10.94, 43.14], [0.17, 10.94, 41.18], [1.54, 12.77, 41.18], [2.75, 9.12, 39.22], [4.11, 10.94, 39.22], [0.17, 10.94, 37.26], [1.54, 9.12, 37.26], [2.75, 9.12, 35.3], [4.11, 10.94, 35.29], [0.2, 10.97, 33.36], [1.55, 9.12, 33.32], [2.68, 9.17, 31.32], [4.14, 10.96, 31.33], [0.55, 14.6, 48.59], [1.65, 1.82, 49.2], [2.73, 12.77, 47.16], [4.1, 14.6, 47.02], [0.19, 14.6, 45.07], [1.56, 12.77, 45.13], [2.75, 1.82, 43.14], [4.11, 14.59, 43.14], [0.17, 14.59, 41.18], [1.54, 1.82, 41.18], [2.75, 12.77, 39.22], [4.11, 14.59, 39.22], [0.17, 14.59, 37.26], [1.54, 12.77, 37.26], [2.74, 12.78, 35.29], [4.12, 14.59, 35.31], [0.12, 14.59, 33.3], [1.55, 12.77, 33.34], [2.66, 12.84, 31.3], [4.07, 14.59, 31.39], [0.55, 3.65, 48.59], [1.65, 5.47, 49.2], [2.73, 1.82, 47.16], [4.1, 3.65, 47.02], [0.19, 3.65, 45.07], [1.56, 1.82, 45.13], [2.75, 5.47, 43.14], [4.11, 3.64, 43.14], [0.17, 3.64, 41.18], [1.54, 5.47, 41.18], [2.75, 1.82, 39.22], [4.11, 3.64, 39.22], [0.17, 3.64, 37.26], [1.54, 1.82, 37.26], [2.74, 1.81, 35.29], [4.12, 3.64, 35.28], [0.19, 3.63, 33.32], [1.53, 1.81, 33.35], [2.68, 1.76, 31.32], [4.11, 3.64, 31.32]], "largest_force_eV_per_A": 0.02}, "notes_on_the_results": {"warnings": ["Alone, the slab of NiSi₃P₄ has states deep in its gap, as a face that isn't fully reconstructed does. Its bare levels, the dipole and the work may therefore be far from a real surface's, and so may the line-up where the crystals hardly bond.", "The joined cell has next to no gap in r²SCAN, so the offsets depend on how the states there are filled."]}, "run_times": ["structure search with the learned potential PET-MAD and D3 (184 atoms): 403 s on 16 vCPUs (AMD EPYC).", "r²SCAN+rVV10 potentials and edges of a bulk crystal in our DFT code, 2 runs (2 to 8 atoms): 4 to 7 s each on 16 vCPUs (AMD EPYC, Intel Xeon).", "HSE06 band edges of a bulk crystal in our DFT code, 2 runs (2 to 8 atoms): 8 to 9 s each on 16 vCPUs (AMD EPYC, Intel Xeon).", "r²SCAN+rVV10 relaxation of a slab in our DFT code, 3 runs (80 to 184 atoms): 127 to 1,461 s each on 16 vCPUs (AMD EPYC, Intel Xeon).", "r²SCAN+rVV10 single point of a slab in our DFT code, 3 runs (80 to 184 atoms): 49 to 362 s each on 16 vCPUs (AMD EPYC, Intel Xeon)."]}